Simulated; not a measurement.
{"material": "Fdd2 Sr₃As₄(110) on R-3m CuGaO₂(01-12)", "family": "junctions of semiconductors and insulators", "design": {"substrate": "CuGaO2", "film": "Sr3As4", "fit": 1}, "method": "One abrupt interface between two stoichiometric slabs in vacuum, at 0 K, with the film strained to the substrate. Indices are on the axes of each space group's standard setting. Each crystal was relaxed beforehand in r²SCAN+rVV10 in VASP. The learned potential PET-MAD ranked its faces and endings, and with D3 chose the arrangement, and but for magnetic metals and some other magnets set the film's thinning and inner displacements and each slab's far face, which DFT holds as they are. r²SCAN+rVV10 in our DFT code (PAW, 480 eV, dipole correction) relaxed up to 6 Å on each side of the interface, and the same atoms of each slab alone, for up to three pairs of endings. The values are those of the pair with the highest work of separation less the cost of its two cuts, which is the potential's less what the bare slabs gain in DFT. Band edges are those of the unstrained bulk crystals in HSE06, plus any spin–orbit shift from r²SCAN in VASP, lined up by the atoms' potentials in each slab's middle, and followed to the interface along any field there.", "check_against_measurements": {"summary": "The valence offsets were compared with published measurements on 103 pairs, whatever face was measured, and the conduction offsets on 40, many of them derived from measured gaps. They were 0.91 and 0.93 eV off (root mean square). Half of the valence offsets were within 0.38 eV, but 19 missed by over 1 eV, and the worst by 3.9 eV. Sorted afterwards, those with a face that is said to be made neutral by a partly filled plane, or with a warning of a field, did no better than predicting no change, and those with a gap of over 6 eV were about 1.2 eV off. The work and the dipole are unchecked. About a fifth of the library was added after this comparison: most of its magnets, ordered alloys and semimetals, every crystal of over 24 atoms, and those with Pr, Nd or a noble gas.", "properties": {"valence offset": {"bar": "missed, with a mean error in a change of 0.92 eV, against a bar of 0.35 and 1.76 for predicting no change", "least_change_taken_as_resolved": "0.95 eV"}, "conduction offset": {"bar": "missed, with a mean error in a change of 0.70 eV, against a bar of 0.35 and 1.42 for predicting no change", "least_change_taken_as_resolved": "0.95 eV"}}}, "known_limit": "Our DFT code often warns that a k-mesh, which is shifted off Γ, lacks the crystal's symmetry. For 107 bulk crystals with that warning, the HSE06 gaps were within 0.1 eV of VASP's. Its effect on the slabs is untested.", "warnings": ["Nothing tests how far the two crystals would react in time, or whether this interface could be grown. Other faces, endings or oxygen contents can give very different values."], "caution": "Some of these results are doubtful; see the notes after them.", "substrate": {"formula": "CuGaO2", "space_group": "R-3m", "lattice_lengths_A": [2.96, 2.96, 17.18], "face": "(01-12)", "cells_in_the_ending": 1, "outer_planes_before_relaxing": "O, CuGa at 0.5 Å, O at 1.1 Å, O at 2.5 Å", "on_the_relaxed_bare_face": "each element's outermost atom lies at a depth of 0.0 Å for O, 0.6 Å for Cu and 0.6 Å for Ga", "hse06_gap_eV": 2.44, "r2scan_rvv10_gap_without_spin_orbit_coupling_eV": 1.27, "spin_orbit_coupling_included": true, "bare_ionisation_energy_eV": 5.92, "bare_electron_affinity_eV": 3.48}, "film": {"formula": "Sr3As4", "space_group": "Fdd2", "lattice_lengths_A": [14.872, 17.891, 5.984], "face": "(110)", "cells_in_the_ending": 1, "outer_planes_before_relaxing": "As, Sr₂ at 0.9 Å, As₃ at 1.8 Å, Sr₂ at 2.8 Å (the cut goes through a plane of As₂, and leaves it partly filled, with As)", "on_the_relaxed_bare_face": "each element's outermost atom lies at a depth of 0.0 Å for As and 0.8 Å for Sr", "note": "The lattice lengths are the unstrained crystal's, and the bare levels the strained film's.", "hse06_gap_eV": 1.13, "r2scan_rvv10_gap_without_spin_orbit_coupling_eV": 0.83, "spin_orbit_coupling_included": true, "bare_ionisation_energy_eV": 4.09, "bare_electron_affinity_eV": 2.96}, "fit": "1 cell of Sr₃As₄(110) on 4 of CuGaO₂(01-12), with [001] along [01-1-1], in 70.8 Å² and 200 atoms; the film is strained by +1.8% and −0.1% in the plane and −0.3% along its normal", "values": {"valence_offset_eV": 1.23, "conduction_offset_eV": -0.08, "work_of_separation_J_per_m2": 0.81, "shortest_distance_across_A": 2.51, "interface_dipole_eV": -0.6, "alignment": "between types I and II, as the two conduction edges are nearly level"}, "standard_errors": {}, "definitions": {"valence_offset_eV": "The film's valence edge less the substrate's.", "conduction_offset_eV": "The film's conduction edge less the substrate's.", "work_of_separation_J_per_m2": "The energy to part the interface into two relaxed slabs, with the film still strained.", "shortest_distance_across_A": "The shortest distance between an atom of the substrate and one of the film.", "interface_dipole_eV": "How far joining raises the film's levels against the substrate's, from where a common vacuum level puts them."}, "search": ["the learned potential PET-MAD, with D3's dispersion, relaxed 32 placings, and has a work of separation of 0.86 J/m² for this one", "CuGaO₂ ends, before relaxing and in one cell of its face, in O, CuGa at 0.5 Å, O at 1.1 Å, O at 2.5 Å", "Sr₃As₄ ends, before relaxing and in one cell of its face, in As, Sr₂ at 0.9 Å, As₃ at 1.8 Å, Sr₂ at 2.8 Å (the cut goes through a plane of As₂, and leaves it partly filled, with As)"], "other_endings": [], "bonding": "shortest distance across 2.51 Å (As–Cu, the film's atom first); contacts within 1.17 times their covalent radii and 0.7 Å of both atoms' shortest: As–Cu 2.8 per nm² at 2.51–2.53 Å, Sr–O 5.7 per nm² at 2.52–2.78 Å, Sr–Cu 4.2 per nm² at 3.04–3.10 Å", "structure": {"cell_A": [[0.0, 5.976, 0.0], [-11.84, 0.0, 0.0], [0.0, 0.0, 57.6]], "symbols": "O Cu Ga O O Cu Ga O O Cu Ga O O Cu Ga O O Cu Ga O O Cu Ga O O Cu Ga O O Cu Ga O O Cu Ga O O Cu Ga O O Cu Ga O O Cu Ga O O Cu Ga O O Cu Ga O O Cu Ga O O Cu Ga O O Cu Ga O O Cu Ga O O Cu Ga O O Cu Ga O O Cu Ga O O Cu Ga O O Cu Ga O O Cu Ga O O Cu Ga O O Cu Ga O O Cu Ga O O Cu Ga O O Cu Ga O O Cu Ga O O Cu Ga O O Cu Ga O O Cu Ga O O Cu Ga O O Cu Ga O O Cu Ga O As Sr Sr As As As Sr Sr As As As Sr Sr As As Sr Sr As As As Sr Sr As As As Sr Sr As As Sr Sr As As As Sr Sr As As As Sr Sr As As Sr Sr As As As Sr Sr As As As Sr Sr As", "substrate_atoms": 144, "positions_from_the_learned_potential_A": [[-8.88, 1.85, 6.65], [-8.88, 0.08, 7.22], [-7.4, 2.86, 7.24], [-5.92, 4.23, 7.61], [-7.4, 2.61, 9.16], [-7.4, 0.84, 9.66], [-8.88, 3.85, 9.59], [-7.4, 5.04, 10.13], [-8.88, 3.35, 11.53], [-8.88, 1.58, 12.06], [-7.4, 4.57, 12.06], [-5.92, 5.78, 12.59], [-7.4, 4.09, 13.99], [-7.4, 2.31, 14.52], [-8.88, 5.3, 14.52], [-7.4, 0.54, 15.04], [-8.88, 4.82, 16.44], [-8.88, 3.04, 16.97], [-7.4, 0.06, 16.97], [-5.92, 1.27, 17.5], [-7.4, 5.55, 18.9], [-7.4, 3.78, 19.43], [-8.88, 0.79, 19.43], [-7.4, 2.0, 19.96], [-8.88, 0.31, 21.36], [-8.88, 4.51, 21.88], [-7.4, 1.52, 21.88], [-5.92, 2.73, 22.43], [-7.41, 1.05, 23.83], [-7.42, 5.26, 24.32], [-8.89, 2.25, 24.33], [-7.43, 3.48, 24.82], [-8.9, 1.82, 26.37], [-9.01, 5.93, 26.66], [-7.41, 3.11, 26.69], [-5.99, 4.1, 27.42], [-5.92, 1.85, 6.65], [-5.92, 0.08, 7.22], [-4.44, 2.86, 7.24], [-2.96, 4.23, 7.61], [-4.44, 2.61, 9.16], [-4.44, 0.84, 9.66], [-5.92, 3.85, 9.59], [-4.44, 5.04, 10.13], [-5.92, 3.35, 11.53], [-5.92, 1.58, 12.06], [-4.44, 4.57, 12.06], [-2.96, 5.78, 12.59], [-4.44, 4.09, 13.99], [-4.44, 2.31, 14.52], [-5.92, 5.3, 14.52], [-4.44, 0.54, 15.04], [-5.92, 4.82, 16.44], [-5.92, 3.04, 16.97], [-4.44, 0.06, 16.97], [-2.96, 1.27, 17.5], [-4.44, 5.55, 18.9], [-4.44, 3.78, 19.43], [-5.92, 0.79, 19.43], [-4.44, 2.0, 19.96], [-5.92, 0.31, 21.36], [-5.92, 4.51, 21.88], [-4.44, 1.52, 21.88], [-2.96, 2.73, 22.43], [-4.44, 1.03, 23.82], [-4.44, 5.25, 24.35], [-5.91, 2.25, 24.34], [-4.44, 3.48, 24.88], [-5.95, 1.79, 26.26], [-5.76, 5.91, 26.71], [-4.45, 3.07, 26.82], [-2.9, 4.05, 27.38], [-2.96, 1.85, 6.65], [-2.96, 0.08, 7.22], [-1.48, 2.86, 7.24], [-11.84, 4.23, 7.61], [-1.48, 2.61, 9.16], [-1.48, 0.84, 9.66], [-2.96, 3.85, 9.59], [-1.48, 5.04, 10.13], [-2.96, 3.35, 11.53], [-2.96, 1.58, 12.06], [-1.48, 4.57, 12.06], [-0.0, 5.78, 12.59], [-1.48, 4.09, 13.99], [-1.48, 2.31, 14.52], [-2.96, 5.3, 14.52], [-1.48, 0.54, 15.04], [-2.96, 4.82, 16.44], [-2.96, 3.04, 16.97], [-1.48, 0.06, 16.97], [-0.0, 1.27, 17.5], [-1.48, 5.55, 18.9], [-1.48, 3.78, 19.43], [-2.96, 0.79, 19.43], [-1.48, 2.0, 19.96], [-2.96, 0.31, 21.36], [-2.96, 4.51, 21.88], [-1.48, 1.52, 21.88], [-11.83, 2.73, 22.42], [-1.47, 1.03, 23.82], [-1.47, 5.24, 24.33], [-2.97, 2.24, 24.34], [-1.46, 3.45, 24.83], [-2.95, 1.75, 26.25], [-3.1, 5.89, 26.77], [-1.47, 2.99, 26.72], [-0.03, 4.18, 27.34], [-0.0, 1.85, 6.65], [-11.84, 0.08, 7.22], [-10.36, 2.86, 7.24], [-8.88, 4.23, 7.61], [-10.36, 2.61, 9.16], [-10.36, 0.84, 9.66], [-0.0, 3.85, 9.59], [-10.36, 5.04, 10.13], [-11.84, 3.35, 11.53], [0.0, 1.58, 12.06], [-10.36, 4.57, 12.06], [-8.88, 5.78, 12.59], [-10.36, 4.09, 13.99], [-10.36, 2.31, 14.52], [0.0, 5.3, 14.52], [-10.36, 0.54, 15.04], [-11.84, 4.82, 16.44], [0.0, 3.04, 16.97], [-10.36, 0.06, 16.97], [-8.88, 1.27, 17.5], [-10.36, 5.55, 18.9], [-10.36, 3.78, 19.43], [0.0, 0.79, 19.43], [-10.36, 2.0, 19.96], [-11.84, 0.31, 21.36], [0.0, 4.51, 21.88], [-10.36, 1.52, 21.88], [-8.89, 2.73, 22.42], [-10.35, 1.05, 23.83], [-10.35, 5.25, 24.34], [-11.84, 2.24, 24.33], [-10.35, 3.47, 24.86], [-11.8, 1.79, 26.32], [-11.77, 5.93, 26.68], [-10.37, 3.15, 26.77], [-8.87, 4.18, 27.45], [-0.81, 3.35, 50.95], [-3.53, 2.1, 50.1], [-9.76, 3.48, 49.97], [-6.53, 3.44, 49.39], [-4.55, 4.95, 49.28], [-0.43, 1.73, 49.18], [-7.02, 0.42, 48.1], [-1.29, 4.86, 48.26], [-2.09, 1.88, 47.26], [-9.79, 5.1, 47.42], [-7.95, 3.39, 47.27], [-4.78, 3.58, 46.38], [-10.8, 2.09, 46.3], [-1.72, 3.54, 45.47], [-5.6, 0.54, 45.33], [-8.4, 5.07, 44.47], [-2.52, 0.59, 44.42], [-11.22, 0.42, 43.56], [-9.32, 2.02, 43.52], [-5.23, 4.9, 43.5], [-0.15, 3.42, 42.55], [-6.07, 1.93, 42.55], [-6.94, 4.91, 41.6], [-2.84, 2.05, 41.59], [-0.96, 0.42, 41.54], [-9.63, 0.59, 40.67], [-3.76, 5.1, 40.62], [-6.56, 0.55, 39.77], [-10.44, 3.53, 39.63], [-1.4, 2.08, 38.77], [-7.36, 3.58, 38.72], [-4.22, 3.4, 37.86], [-2.32, 5.01, 37.82], [-10.07, 1.91, 37.8], [-4.99, 0.43, 36.85], [-10.91, 4.92, 36.85], [-11.78, 1.92, 35.9], [-7.68, 5.04, 35.89], [-5.8, 3.41, 35.84], [-2.63, 3.57, 34.97], [-8.59, 2.11, 34.92], [-11.4, 3.54, 34.07], [-3.43, 0.58, 34.05], [-6.25, 5.14, 33.11], [-0.36, 0.59, 33.01], [-9.06, 0.4, 32.06], [-7.26, 2.13, 31.85], [-3.03, 4.93, 32.24], [-10.04, 3.36, 31.23], [-3.98, 1.98, 31.34], [-4.62, 4.86, 30.37], [-0.71, 1.91, 30.1], [-10.55, 0.43, 30.0], [-7.41, 5.62, 29.3], [-1.55, 4.96, 29.33], [-4.43, 0.66, 28.74]], "relaxed_positions_A": [[-8.88, 1.85, 6.65], [-8.88, 0.08, 7.22], [-7.4, 2.86, 7.24], [-5.92, 4.23, 7.61], [-7.4, 2.61, 9.16], [-7.4, 0.84, 9.66], [-8.88, 3.85, 9.59], [-7.4, 5.04, 10.13], [-8.88, 3.35, 11.53], [-8.88, 1.58, 12.06], [-7.4, 4.57, 12.06], [-5.92, 5.78, 12.59], [-7.4, 4.09, 13.99], [-7.4, 2.31, 14.52], [-8.88, 5.3, 14.52], [-7.4, 0.54, 15.04], [-8.88, 4.82, 16.44], [-8.88, 3.04, 16.97], [-7.4, 0.06, 16.97], [-5.92, 1.27, 17.5], [-7.4, 5.55, 18.9], [-7.4, 3.78, 19.43], [-8.88, 0.79, 19.43], [-7.4, 2.0, 19.96], [-8.88, 0.31, 21.36], [-8.88, 4.51, 21.88], [-7.4, 1.52, 21.88], [-5.92, 2.74, 22.41], [-7.41, 1.06, 23.81], [-7.4, 5.28, 24.34], [-8.88, 2.26, 24.32], [-7.43, 3.49, 24.81], [-8.9, 1.81, 26.34], [-8.96, 5.94, 26.68], [-7.41, 3.08, 26.69], [-6.01, 4.09, 27.4], [-5.92, 1.85, 6.65], [-5.92, 0.08, 7.22], [-4.44, 2.86, 7.24], [-2.96, 4.23, 7.61], [-4.44, 2.61, 9.16], [-4.44, 0.84, 9.66], [-5.92, 3.85, 9.59], [-4.44, 5.04, 10.13], [-5.92, 3.35, 11.53], [-5.92, 1.58, 12.06], [-4.44, 4.57, 12.06], [-2.96, 5.78, 12.59], [-4.44, 4.09, 13.99], [-4.44, 2.31, 14.52], [-5.92, 5.3, 14.52], [-4.44, 0.54, 15.04], [-5.92, 4.82, 16.44], [-5.92, 3.04, 16.97], [-4.44, 0.06, 16.97], [-2.96, 1.27, 17.5], [-4.44, 5.55, 18.9], [-4.44, 3.78, 19.43], [-5.92, 0.79, 19.43], [-4.44, 2.0, 19.96], [-5.92, 0.31, 21.36], [-5.92, 4.51, 21.88], [-4.44, 1.52, 21.88], [-2.96, 2.74, 22.41], [-4.44, 1.04, 23.8], [-4.44, 5.25, 24.37], [-5.9, 2.26, 24.34], [-4.44, 3.47, 24.9], [-5.97, 1.77, 26.22], [-5.82, 5.89, 26.68], [-4.46, 3.0, 26.88], [-2.9, 4.03, 27.36], [-2.96, 1.85, 6.65], [-2.96, 0.08, 7.22], [-1.48, 2.86, 7.24], [-11.84, 4.23, 7.61], [-1.48, 2.61, 9.16], [-1.48, 0.84, 9.66], [-2.96, 3.85, 9.59], [-1.48, 5.04, 10.13], [-2.96, 3.35, 11.53], [-2.96, 1.58, 12.06], [-1.48, 4.57, 12.06], [0.0, 5.78, 12.59], [-1.48, 4.09, 13.99], [-1.48, 2.31, 14.52], [-2.96, 5.3, 14.52], [-1.48, 0.54, 15.04], [-2.96, 4.82, 16.44], [-2.96, 3.04, 16.97], [-1.48, 0.06, 16.97], [0.0, 1.27, 17.5], [-1.48, 5.55, 18.9], [-1.48, 3.78, 19.43], [-2.96, 0.79, 19.43], [-1.48, 2.0, 19.96], [-2.96, 0.31, 21.36], [-2.96, 4.51, 21.88], [-1.48, 1.52, 21.88], [-11.83, 2.74, 22.4], [-1.47, 1.04, 23.8], [-1.49, 5.25, 24.37], [-2.97, 2.25, 24.34], [-1.46, 3.46, 24.83], [-2.93, 1.72, 26.21], [-3.06, 5.86, 26.7], [-1.47, 2.96, 26.74], [-0.03, 4.18, 27.31], [-0.0, 1.85, 6.65], [-11.84, 0.08, 7.22], [-10.36, 2.86, 7.24], [-8.88, 4.23, 7.61], [-10.36, 2.61, 9.16], [-10.36, 0.84, 9.66], [-0.0, 3.85, 9.59], [-10.36, 5.04, 10.13], [-11.84, 3.35, 11.53], [0.0, 1.58, 12.06], [-10.36, 4.57, 12.06], [-8.88, 5.78, 12.59], [-10.36, 4.09, 13.99], [-10.36, 2.31, 14.52], [0.0, 5.3, 14.52], [-10.36, 0.54, 15.04], [-11.84, 4.82, 16.44], [0.0, 3.04, 16.97], [-10.36, 0.06, 16.97], [-8.88, 1.27, 17.5], [-10.36, 5.55, 18.9], [-10.36, 3.78, 19.43], [0.0, 0.79, 19.43], [-10.36, 2.0, 19.96], [-11.84, 0.31, 21.36], [0.0, 4.51, 21.88], [-10.36, 1.52, 21.88], [-8.88, 2.74, 22.4], [-10.35, 1.05, 23.82], [-10.36, 5.25, 24.31], [-11.84, 2.25, 24.33], [-10.35, 3.48, 24.84], [-11.79, 1.78, 26.29], [-11.8, 5.93, 26.66], [-10.37, 3.15, 26.75], [-8.87, 4.19, 27.41], [-0.82, 3.4, 50.92], [-3.53, 2.15, 50.08], [-9.76, 3.53, 49.95], [-6.54, 3.49, 49.36], [-4.55, 5.0, 49.26], [-0.43, 1.78, 49.16], [-7.02, 0.47, 48.08], [-1.29, 4.91, 48.24], [-2.1, 1.93, 47.24], [-9.79, 5.14, 47.39], [-7.96, 3.44, 47.24], [-4.79, 3.63, 46.36], [-10.8, 2.14, 46.28], [-1.72, 3.59, 45.44], [-5.6, 0.59, 45.31], [-8.4, 5.12, 44.45], [-2.52, 0.64, 44.4], [-11.22, 0.47, 43.53], [-9.32, 2.07, 43.49], [-5.24, 4.95, 43.48], [-0.15, 3.47, 42.52], [-6.07, 1.98, 42.52], [-6.94, 4.96, 41.57], [-2.84, 2.1, 41.57], [-0.96, 0.47, 41.52], [-9.63, 0.64, 40.65], [-3.76, 5.15, 40.6], [-6.56, 0.6, 39.74], [-10.44, 3.58, 39.61], [-1.4, 2.13, 38.75], [-7.36, 3.63, 38.7], [-4.22, 3.45, 37.83], [-2.32, 5.06, 37.79], [-10.07, 1.96, 37.78], [-4.99, 0.48, 36.83], [-10.91, 4.97, 36.83], [-11.78, 1.97, 35.87], [-7.68, 5.09, 35.87], [-5.8, 3.46, 35.82], [-2.63, 3.62, 34.95], [-8.6, 2.16, 34.9], [-11.4, 3.59, 34.04], [-3.44, 0.65, 34.04], [-6.24, 5.19, 33.1], [-0.38, 0.65, 32.97], [-9.09, 0.45, 32.0], [-7.28, 2.16, 31.8], [-3.01, 5.01, 32.22], [-10.06, 3.41, 31.17], [-3.99, 2.01, 31.29], [-4.61, 4.92, 30.38], [-0.75, 1.95, 30.0], [-10.56, 0.49, 29.91], [-7.38, 5.58, 29.28], [-1.6, 5.0, 29.29], [-4.44, 0.68, 28.65]], "largest_force_eV_per_A": 0.032}, "notes_on_the_results": {"warnings": ["Sr₃As₄'s bare levels, and so the dipole, are those of its partly filled plane, and may be far from a real surface's. So may the line-up, where the crystals hardly bond."]}, "run_times": ["structure search with the learned potential PET-MAD and D3 (200 atoms): 494 s on 16 vCPUs (AMD EPYC).", "r²SCAN+rVV10 potentials and edges of a bulk crystal in our DFT code, 2 runs (4 to 14 atoms): 4 to 22 s each on 16 vCPUs (AMD EPYC).", "HSE06 band edges of a bulk crystal in our DFT code, 2 runs (4 to 14 atoms): 13 to 25 s each on 16 vCPUs (AMD EPYC, Intel Xeon).", "r²SCAN+rVV10 relaxation of a slab in our DFT code, 3 runs (56 to 200 atoms): 109 to 1,892 s each on 16 vCPUs (AMD EPYC).", "r²SCAN+rVV10 single point of a slab in our DFT code, 3 runs (56 to 200 atoms): 38 to 476 s each on 16 vCPUs (AMD EPYC)."]}